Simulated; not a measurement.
{"series": "Local modes of Hf_Y–Si_Y in bixbyite Y₂O₃, by charge", "what_changes": "the charge", "about": "These values are gathered from the members' own records, and the series may have further members that aren't given here. A pair of members is compared in the methods that have both. The methods disagree on it if two put it in opposite orders, each by more than any stated margin, and it's otherwise too close to tell if one is within that margin. Signs are counted likewise. A percentage is null where the mean size is within the margin. Agreement between methods doesn't show that they're right.", "quantities": [{"quantity": "the harmonic wavenumber of the highest local vibrational mode of the defect's light atoms and their neighbours, in cm⁻¹", "methods_and_checks": ["Plane-wave PAW DFT in VASP, by finite displacements, in cells of 64 to 224 sites. Each method relaxes the defect itself, on one fixed lattice. A mode counts as local only outside the host's phonon bands, so a defect with none may still vibrate faster than one whose mode lies in a gap between them. Another method's value is for the mode that is highest in r²SCAN, though it may not be that method's own highest. It's r²SCAN's value times their ratio, which may be from a smaller cell or fewer k-points. A small v is a vacancy. For modes of heavier atoms, r²SCAN passed a check against 45 measured lines in semiconductors, with none in an oxide. It found no mode for one. Its harmonic values of the rest were 2.0% off on average and 9% at worst, and its changes between defects in one host were 8% off, with the right sign in 269 of the 270 that were over 3%. HSE06 was about 2% off, and PBEsol and RPBE 3 to 4% too low."], "members": [{"member": "-2", "note": "In r²SCAN it lies 9% above the host's phonon bands. The light atom with the largest share is Si (18%), which is nearest to O at 1.76 Å and O at 1.80 Å. The defect has another mode, which lies higher and above the bands, but has no value here.", "r²SCAN": 676.0, "HSE06": 676.0, "PBEsol": 637.0, "RPBE": 654.0}, {"member": "-1", "note": "In r²SCAN it lies 22% above the host's phonon bands. The light atom with the largest share is Si (27%), which is nearest to O at 1.71 Å and O at 1.72 Å.", "r²SCAN": 754.0, "HSE06": 764.0, "PBEsol": 714.0, "RPBE": 727.0}, {"member": "0", "note": "In r²SCAN it lies 22% above the host's phonon bands. The light atom with the largest share is Si (40%), which is nearest to O at 1.70 Å and O at 1.70 Å.", "r²SCAN": 758.0, "HSE06": 762.0, "PBEsol": 723.0, "RPBE": 736.0}], "agreement": {"margin": 10.0, "all methods": {"on_each_member's_sign": {"agree": 3, "disagree": 0}, "on_each_pair's_order": {"agree": 2, "disagree": 0, "too_close_to_tell": 1}}, "HSE06 against r²SCAN": {"on_each_member's_sign": {"agree": 3, "disagree": 0}, "on_each_pair's_order": {"agree": 2, "disagree": 0, "too_close_to_tell": 1}, "mean_difference": 4.67, "mean_absolute_difference_as_percent_of_the_mean_size": 0.6, "mean_absolute_difference_in_changes_between_members_as_percent_of_their_mean_size": 12.2}, "PBEsol against r²SCAN": {"on_each_member's_sign": {"agree": 3, "disagree": 0}, "on_each_pair's_order": {"agree": 2, "disagree": 0, "too_close_to_tell": 1}, "mean_difference": -38.0, "mean_absolute_difference_as_percent_of_the_mean_size": 5.2, "mean_absolute_difference_in_changes_between_members_as_percent_of_their_mean_size": 6.1}, "RPBE against r²SCAN": {"on_each_member's_sign": {"agree": 3, "disagree": 0}, "on_each_pair's_order": {"agree": 2, "disagree": 0, "too_close_to_tell": 1}, "mean_difference": -23.7, "mean_absolute_difference_as_percent_of_the_mean_size": 3.2, "mean_absolute_difference_in_changes_between_members_as_percent_of_their_mean_size": 6.1}}}]}